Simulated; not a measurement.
{"material": "amorphous Mg₅₅Si₄₅ oxynitride with 22% N", "family": "silicate, aluminate and oxynitride glasses", "design": {"Al": 0, "Mg": 55, "Sr": 0, "La": 0, "Y": 0, "Sc": 0, "Ta": 0, "Ti": 0, "nitrogen": 22}, "nominal_atomic_percent": {"Mg": 23.85, "Si": 19.51, "O": 44.18, "N": 12.46}, "method": "One small cell of this glass, which a learned potential quenched from the melt. r²SCAN in the DFT code relaxed the atoms without spin, in a cell whose volume the potential had set, and HSE06 was run on the result. A gap lies between a cell's highest filled and lowest empty levels at Γ, so tail and defect states count. The formation energy is from the elements' crystals and O₂ and N₂ molecules, with no correction. The quench is many orders of magnitude faster than any real melt's, and the glass has no hydrogen or pores, so a deposited film may be denser or lighter. This composition may crystallise, unmix or lose nitrogen when it is really melted.", "check_against_measurements": "None of these values has been checked against measurements.", "atoms_in_the_cell": {"Mg": 19, "N": 10, "O": 34, "Si": 15}, "shows_crystalline_order": false, "formation_energy_ev_per_atom": -2.478, "r2scan_gap_ev": 3.311, "hse06_gap_ev": 4.209, "relaxation": {"converged": true, "steps": 7, "energy_change_ev": -0.064, "largest_force_left_ev_per_angstrom": 0.044}, "structure_from_the_learned_potential": {"cubic_cell_side_angstrom": 9.753, "positions_angstrom": {"Mg": [[7.573, 6.852, 8.729], [7.589, 2.209, 6.46], [5.912, 9.207, 4.622], [4.428, 2.746, 6.337], [5.084, 9.642, 1.364], [1.951, 0.169, 7.525], [9.225, 5.412, 6.315], [8.696, 8.947, 6.06], [1.55, 3.232, 4.809], [2.687, 2.665, 0.206], [3.582, 5.329, 3.93], [7.007, 2.383, 9.023], [3.801, 7.396, 6.025], [0.158, 4.235, 9.004], [0.94, 0.255, 3.197], [5.397, 5.02, 8.052], [5.451, 3.214, 2.392], [8.716, 7.268, 3.357], [3.815, 7.476, 9.325]], "N": [[4.398, 7.608, 1.7], [9.18, 8.409, 1.561], [1.824, 8.002, 6.576], [4.229, 9.621, 3.449], [1.635, 7.881, 9.276], [9.014, 4.637, 2.537], [8.438, 0.94, 9.705], [1.108, 5.429, 7.674], [6.872, 0.332, 2.262], [2.768, 7.288, 4.158]], "O": [[7.249, 2.893, 3.56], [9.64, 0.554, 7.127], [4.583, 2.531, 4.227], [1.254, 3.883, 0.821], [3.932, 1.912, 1.749], [5.167, 8.739, 6.427], [8.837, 2.863, 8.052], [4.64, 4.978, 2.246], [2.118, 1.595, 3.886], [7.576, 5.166, 4.826], [5.635, 6.233, 9.622], [9.336, 3.424, 5.142], [8.501, 5.422, 9.696], [3.767, 1.047, 7.178], [3.423, 3.864, 8.551], [4.76, 9.233, 9.095], [6.83, 3.625, 0.925], [0.254, 8.777, 4.492], [7.524, 0.752, 4.965], [3.751, 6.174, 7.614], [1.117, 6.388, 1.758], [6.828, 6.161, 7.061], [1.37, 1.563, 8.923], [2.039, 8.825, 2.035], [0.239, 6.356, 4.809], [2.904, 4.115, 6.005], [6.097, 3.394, 7.246], [9.122, 1.221, 2.69], [6.481, 0.914, 7.635], [6.957, 6.129, 2.039], [9.109, 7.405, 7.543], [1.919, 4.415, 3.336], [5.083, 6.149, 5.02], [7.301, 7.715, 4.859]], "Si": [[7.639, 1.28, 3.427], [0.991, 7.193, 7.851], [1.308, 7.581, 4.994], [0.977, 7.879, 1.082], [8.397, 0.157, 1.395], [3.666, 1.465, 3.379], [6.6, 6.336, 5.467], [3.383, 8.242, 2.915], [5.356, 6.236, 1.512], [8.377, 4.029, 3.988], [9.533, 1.39, 8.536], [5.072, 0.121, 7.61], [7.807, 4.884, 1.295], [2.717, 4.876, 7.476], [0.969, 4.804, 2.116]]}}, "structure_relaxed_by_dft": {"cubic_cell_side_angstrom": 9.753, "positions_angstrom": {"Mg": [[7.573, 6.863, 8.711], [7.557, 2.193, 6.476], [5.906, 9.188, 4.639], [4.413, 2.742, 6.339], [5.067, 9.644, 1.362], [1.972, 0.13, 7.587], [9.235, 5.372, 6.308], [8.739, 8.941, 6.076], [1.558, 3.249, 4.778], [2.677, 2.676, 0.219], [3.585, 5.336, 3.918], [7.022, 2.385, 9.04], [3.796, 7.395, 6.028], [0.155, 4.251, 9.018], [0.934, 0.261, 3.206], [5.399, 5.013, 8.041], [5.459, 3.209, 2.399], [8.739, 7.297, 3.37], [3.795, 7.47, 9.32]], "N": [[4.396, 7.602, 1.698], [9.189, 8.434, 1.581], [1.814, 7.988, 6.574], [4.223, 9.608, 3.476], [1.634, 7.913, 9.263], [9.013, 4.627, 2.52], [8.445, 0.957, 9.702], [1.1, 5.43, 7.677], [6.87, 0.351, 2.24], [2.755, 7.271, 4.151]], "O": [[7.245, 2.899, 3.576], [9.665, 0.555, 7.136], [4.588, 2.525, 4.215], [1.258, 3.911, 0.817], [3.955, 1.896, 1.74], [5.177, 8.717, 6.445], [8.843, 2.866, 8.046], [4.641, 4.965, 2.238], [2.129, 1.609, 3.864], [7.561, 5.151, 4.832], [5.626, 6.226, 9.618], [9.356, 3.45, 5.134], [8.491, 5.431, 9.696], [3.782, 1.036, 7.177], [3.411, 3.837, 8.534], [4.748, 9.225, 9.095], [6.824, 3.633, 0.923], [0.26, 8.761, 4.478], [7.496, 0.757, 4.966], [3.752, 6.153, 7.599], [1.119, 6.406, 1.746], [6.831, 6.143, 7.055], [1.374, 1.565, 8.946], [2.044, 8.847, 2.03], [0.227, 6.346, 4.823], [2.897, 4.114, 5.998], [6.084, 3.378, 7.242], [9.12, 1.228, 2.706], [6.492, 0.895, 7.659], [6.947, 6.136, 2.038], [9.1, 7.423, 7.549], [1.923, 4.437, 3.325], [5.086, 6.155, 5.015], [7.309, 7.709, 4.86]], "Si": [[7.637, 1.282, 3.423], [0.981, 7.196, 7.853], [1.305, 7.566, 4.992], [0.979, 7.902, 1.074], [8.396, 0.17, 1.384], [3.678, 1.454, 3.376], [6.6, 6.339, 5.466], [3.375, 8.235, 2.916], [5.346, 6.232, 1.506], [8.382, 4.037, 3.981], [9.549, 1.402, 8.531], [5.081, 0.112, 7.614], [7.795, 4.896, 1.294], [2.708, 4.864, 7.477], [0.968, 4.828, 2.11]]}}, "run_times": ["a learned potential's quench at 7 K/ps in LAMMPS, 4 melts to a run, 4 runs (399 to 401 atoms): 3,818 to 4,095 s each on 4 vCPUs (AMD EPYC).", "a learned potential's quench of 6 small cells in LAMMPS (81 atoms): 373 s on 4 vCPUs (AMD EPYC).", "r²SCAN relaxation, 6 runs (78 to 81 atoms): 22 to 26 s each on 16 vCPUs (AMD EPYC, Intel Xeon).", "r²SCAN single point, 6 runs (78 to 81 atoms): 5 to 11 s each on 16 vCPUs (AMD EPYC, Intel Xeon).", "HSE06 single point, 6 runs (78 to 81 atoms): 19 to 24 s each on 16 vCPUs (AMD EPYC)."]}